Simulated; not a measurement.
{"property": "segregation of a dopant, solute or vacancy to a planar fault", "host": "Ru", "host_structure": "hcp", "fault": "coherent twin boundary on (1 0 -1 1)", "guest": "Nb on a site of Ru", "series": ["Guests on sites of Ru at the coherent twin boundary on (1 0 -1 1) in hcp Ru"], "definition": "A segregation energy is that of the cell with the guest at a site, less that with it at the reference, 8.4 Å from the fault's middle. A negative one means that the fault binds the guest. The crystal is mirrored across the boundary.", "method": "r²SCAN, with plane waves and PAW, in a fixed periodic cell of 252 sites, in which the faults lie 19 Å apart and the guest 9.7 Å from its images. The learned potential PET-MAD, which knows no charge, relaxed 15 starts, with the guest or its neighbours pushed off each site. r²SCAN relaxed every atom, from each ideal site, keeping each start's symmetry. The plane waves faded out smoothly about a cutoff of 450 eV, with Gaussian smearing of 0.2 eV, and energies are taken to zero width. It was relaxed on 4×3×1 k-points, and its energy is on 7×6×1 (generalised). The DFT code's search for lower electronic states ran on each final structure, on the coarser mesh, and included magnetic ones. PBEsol and RPBE repeated the main sites as single points on r²SCAN's structures, at 360 and 360 eV. The structures were scaled by 0.996 for PBEsol and 1.011 for RPBE, which brings the pure host to that functional's own volume. There is no spin–orbit coupling, and no vibration or temperature. Neighbours are listed out to 3.22 Å, or to 1.22 times the nearest one's distance if that is more.", "known_errors": "These segregation energies haven't been checked against measurements. Wider or longer cells, or denser k-meshes, moved the energies of ten substitutional solutes in nonmagnetic elemental metals by 0.005 eV (5%) on average, and at most by 0.02. Larger cells weren't tried in compounds. A search with three times the starts and no symmetry changed one of 13 cases drawn at random, none of them an interstitial, by over 0.01 eV. That was Ni in TiN, by 0.06, which can leave its site in several directions. A metal's expansion is an estimate, corrected by the finer mesh's stress and a guessed stiffness, and can differ by 0.05 Å from its relaxed structure's.", "doubts": ["Some of these results are doubtful; see the notes after them."], "segregation_energy_on_the_tighter_site_in_the_fault's_middle_plane_eV": {"r2SCAN": 0.202, "PBEsol": 0.211, "RPBE": 0.195}, "agreement": "The methods agree on the sign. They span 0.016, or 8% of their mean size.", "lowest_site_near_the_fault": {"height_ang": 0.0, "segregation_energy_eV": {"r2SCAN": -0.391, "PBEsol": -0.407, "RPBE": -0.361}}, "sites": [{"height_ang": 0.0, "segregation_energy_eV": {"r2SCAN": 0.202, "PBEsol": 0.211, "RPBE": 0.195}, "r2SCAN": {"without_the_guest": {"neighbours_ang": "2 Ru at 2.526, 4 Ru at 2.610, 2 Ru at 2.617, 1 Ru at 2.623, 2 Ru at 2.704", "bader_charge_e": 0.0}, "neighbours_ang": "2 Ru at 2.546, 2 Ru at 2.634, 4 Ru at 2.669, 1 Ru at 2.683, 2 Ru at 2.732", "move_off_the_site_ang": 0.02, "bader_charge_e": 1.28, "segregation_on_the_coarser_mesh_eV": 0.175}}, {"height_ang": 0.0, "segregation_energy_eV": {"r2SCAN": -0.391, "PBEsol": -0.407, "RPBE": -0.361}, "r2SCAN": {"without_the_guest": {"neighbours_ang": "2 Ru at 2.617, 1 Ru at 2.623, 2 Ru at 2.704, 4 Ru at 2.726, 4 Ru at 2.886", "bader_charge_e": 0.0}, "neighbours_ang": "2 Ru at 2.641, 1 Ru at 2.655, 2 Ru at 2.737, 4 Ru at 2.765, 4 Ru at 2.907", "move_off_the_site_ang": 0.01, "bader_charge_e": 1.33, "segregation_on_the_coarser_mesh_eV": -0.416}}, {"height_ang": -1.89, "segregation_energy_eV": {"r2SCAN": -0.027}, "r2SCAN": {"without_the_guest": {"neighbours_ang": "3 Ru at 2.609, 1 Ru at 2.675, 2 Ru at 2.685, 2 Ru at 2.704, 2 Ru at 2.716, 2 Ru at 2.726", "bader_charge_e": -0.01}, "neighbours_ang": "1 Ru at 2.616, 2 Ru at 2.661, 1 Ru at 2.707, 2 Ru at 2.720, 2 Ru at 2.738, 2 Ru at 2.743, 2 Ru at 2.766", "move_off_the_site_ang": 0.04, "bader_charge_e": 1.31, "segregation_on_the_coarser_mesh_eV": -0.052}}, {"height_ang": -8.07, "segregation_energy_eV": {"r2SCAN": 0.028}, "r2SCAN": {"without_the_guest": {"neighbours_ang": "6 Ru at 2.642, 6 Ru at 2.705", "bader_charge_e": 0.0}, "neighbours_ang": "5 Ru at 2.675, 1 Ru at 2.681, 6 Ru at 2.739", "move_off_the_site_ang": 0.0, "bader_charge_e": 1.31, "segregation_on_the_coarser_mesh_eV": 0.024}}, {"height_ang": -8.41, "role": "the reference", "stands_at_eV": 0.0, "r2SCAN": {"without_the_guest": {"neighbours_ang": "6 Ru at 2.643, 4 Ru at 2.702, 2 Ru at 2.705", "bader_charge_e": 0.0}, "neighbours_ang": "5 Ru at 2.676, 1 Ru at 2.679, 4 Ru at 2.735, 2 Ru at 2.742", "move_off_the_site_ang": 0.0, "bader_charge_e": 1.32}}], "relaxation_volume_at_the_reference_from_the_cell's_pressure_r2SCAN_ang3": 4.1, "clean_fault_r2SCAN": {"energy_mJ_per_m2": 589, "expansion_along_the_normal_ang": 0.06, "volume_for_each_site_ang3": 13.55}, "perfect_crystal_r2SCAN": {"space_group": "P6_3/mmc (194)", "unstrained_cell_to_which_the_indices_refer": {"a_ang": 2.704, "b_ang": 2.704, "c_ang": 4.263, "alpha": 90.0, "beta": 90.0, "gamma": 120.0}, "bulk_modulus_at_fixed_shape_and_sites_GPa": 338}, "structures_r2SCAN": {"about": "The atoms are those nearest the guest, in Å from it, with z along the fault's normal.", "cell_ang": [[0.0, -9.727, 0.0], [9.465, 4.864, 0.0], [0.0, 0.0, 37.078]], "at_a_height_of_0.0_ang": ["Nb 0.000 0.000 0.000", "Ru 0.000 -1.080 -2.305", "Ru 0.000 -1.080 2.305", "Ru 1.372 -2.249 0.000", "Ru -1.372 -2.249 0.000", "Ru 1.389 1.231 -1.919", "Ru 1.389 1.231 1.919", "Ru -1.389 1.231 -1.919", "Ru -1.389 1.231 1.919", "Ru 0.000 2.683 0.000", "Ru 2.732 0.019 0.000", "Ru -2.732 0.019 0.000", "Ru 2.700 -1.068 -2.278", "Ru 2.700 -1.068 2.278", "Ru -2.700 -1.068 -2.278", "Ru -2.700 -1.068 2.278", "Ru -2.696 2.626 0.000", "Ru 2.696 2.626 0.000", "Ru 0.000 -3.646 -1.878", "Ru 0.000 -3.646 1.878", "Ru 1.355 0.049 -4.308", "Ru 1.355 0.049 4.308", "Ru -1.355 0.049 -4.308", "Ru -1.355 0.049 4.308", "Ru 0.000 2.302 -3.973", "Ru 0.000 2.302 3.973", "Ru -1.353 3.797 -2.279", "Ru -1.353 3.797 2.279", "Ru 1.353 3.797 -2.279", "Ru 1.353 3.797 2.279"], "at_the_reference": ["Nb 0.000 0.000 0.000", "Ru 1.372 2.269 0.346", "Ru -1.372 2.269 0.346", "Ru 0.000 -2.652 0.349", "Ru -1.370 -1.507 -1.738", "Ru 1.370 -1.507 -1.738", "Ru 0.000 1.130 2.429", "Ru -1.375 -1.134 2.074", "Ru 1.375 -1.134 2.074", "Ru 2.736 -0.003 0.008", "Ru -2.736 -0.003 0.008", "Ru 1.363 1.142 -2.087", "Ru -1.363 1.142 -2.087", "Ru -2.697 -2.608 0.339", "Ru 2.697 -2.608 0.339", "Ru 0.000 3.368 -1.710", "Ru 2.699 1.119 2.395", "Ru -2.699 1.119 2.395", "Ru 0.000 -0.368 -3.761", "Ru 0.000 3.728 2.043", "Ru 0.000 -3.726 -2.051", "Ru 1.354 -0.008 4.449", "Ru -1.354 -0.008 4.449", "Ru -1.355 -3.749 2.399", "Ru 1.355 -3.749 2.399", "Ru 4.059 2.251 0.345", "Ru -4.059 2.251 0.345", "Ru 2.702 3.379 -1.719", "Ru -2.705 -0.370 -3.772", "Ru -4.061 -1.496 -1.717"]}, "notes_on_the_results": {"doubts": ["The two farthest sites differ by 0.028 eV, or 7% of the largest energy near the fault, so the reference is that uncertain."]}, "run_times": ["r²SCAN relaxation of the perfect crystal, in the DFT code (2 atoms): 19 s on 8 vCPUs (AMD EPYC).", "a search of a boundary's structures on the learned potential PET-MAD (36 atoms): 39 s on 16 vCPUs (Intel Xeon).", "r²SCAN relaxation of a fault, with single points of it and of the perfect crystal, in the DFT code (36 atoms): 875 s on 16 vCPUs (AMD EPYC).", "a search of a guest's sites and forms on the learned potential PET-MAD (252 atoms): 97 s on 16 vCPUs (AMD EPYC).", "r²SCAN runs of the wide cell without a guest, in the DFT code, 2 runs (252 atoms): 1,008 to 3,319 s each on 16 vCPUs (Intel Xeon, Intel Xeon Platinum 8488C).", "r²SCAN relaxation and single point of a guest at one site, in the DFT code, 5 runs (252 atoms): 6,032 to 8,627 s each on 32 vCPUs (AMD EPYC 9755, Intel Xeon).", "PBEsol search for the perfect crystal's volume, in the DFT code (2 atoms): 7 s on 8 vCPUs (AMD EPYC).", "PBEsol single points on r²SCAN's structures, in the DFT code, 2 runs (252 atoms): 54 to 73 s each on one H100.", "PBEsol single points on r²SCAN's structures, in the DFT code (252 atoms): 4,127 s on 32 vCPUs (AMD EPYC 9755).", "RPBE search for the perfect crystal's volume, in the DFT code (2 atoms): 9 s on 8 vCPUs (AMD EPYC).", "RPBE single points on r²SCAN's structures, in the DFT code, 2 runs (252 atoms): 55 to 77 s each on one H100.", "RPBE single points on r²SCAN's structures, in the DFT code (252 atoms): 2,047 s on 32 vCPUs (AMD EPYC)."]}